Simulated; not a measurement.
{"property": "wetting of a surface by a metal: the energies of its first pseudomorphic layers", "metal": "Ti", "substrate": "Nb(100)", "series": ["Whole layers on Nb(100), by the metal", "Whole layers of Ti, by the substrate"], "slab": "The slab was cut from the bulk crystal, and its lowest 2 atoms are held. Its cell has 10 atoms.", "method": "Plane-wave PAW DFT, with a dipole correction, a 15×15 k-mesh and 0.15 eV of Gaussian smearing, from which the energies are extrapolated to none. r²SCAN+rVV10 (cutoff 450 eV) chose the structures. PBEsol (420 eV), rev-vdW-DF2 (420 eV) and RPBE (420 eV) relaxed those again wherever they give a value, with no wider search. Each of these has its own lattice constant. In the DFT code each final energy had a search for lower electronic states with collinear spins, which doesn't try every magnetic order. There is no spin–orbit, zero-point or thermal term, and no vibrations were calculated. The free atom is in each method's lowest state, which needn't be the real atom's.", "search": "Each layer has one atom in the face's smallest cell. It was relaxed from each deep hollow of the best stack so far. Each method then relaxed the best again from a shifted start with no symmetry, while the other places may be saddles. The buried layer began as the first, with its atom and the substrate's top one swapped. The face's smallest cell allows nothing with a longer period, such as a slightly denser or looser layer, a dislocation, a ripple, or an alloy or antiferromagnetic order within a layer, any of which could lie lower. The clean face is unreconstructed too, which favours wetting where the real one reconstructs.", "definitions": "A layer's energy is the best stack's with it less the best without it, for each atom, over the unstrained bulk metal. If the first is negative, a whole layer is lower than large islands on this bare surface, so the metal wets it in equilibrium. If it's positive, this pseudomorphic layer alone doesn't wet.", "known_errors": "This method missed our own mark against measurements. In r²SCAN+rVV10 the first layer's sign gave the observed growth in 29 of 35 pairs, and wrongly said 'wets' in 1 and 'does not wet' in 5, while guessing that metals alone are wetted gets 29. Most of the latter misses are cobalt's. Real growth needn't be in equilibrium, and no nitride or carbide was among those pairs. On twelve of their own faces, metals' layers, which should be zero, were within 0.04 eV of it (about 1% of their cohesive energies). The smallest cell can hold a layer that isn't stable. Growing a stack layer by layer can miss a lower one. ", "layers'_energies_over_the_bulk_metal_eV": {"layer 1": {"r²SCAN+rVV10": -0.49, "PBEsol": -0.53, "rev-vdW-DF2": -0.5, "RPBE": -0.44}, "layer 2": {"r²SCAN+rVV10": 0.22, "PBEsol": 0.19, "rev-vdW-DF2": 0.18, "RPBE": 0.2}, "layer 3": {"r²SCAN+rVV10": 0.06, "PBEsol": 0.08, "rev-vdW-DF2": 0.08, "RPBE": 0.09}}, "agreement_on_the_sign": {"layer 1": "all 4 methods agree", "layer 2": "all 4 methods agree", "layer 3": "all 4 methods agree"}, "first_layer's_change_of_the_surface_energy_J_per_m2": {"r²SCAN+rVV10": -0.72, "PBEsol": -0.8, "rev-vdW-DF2": -0.74, "RPBE": -0.64}, "first_layer's_binding_against_free_atoms_eV": {"r²SCAN+rVV10": 5.36, "PBEsol": 6.36, "rev-vdW-DF2": 5.88, "RPBE": 5.26}, "first_layer_buried_under_the_substrate's_top_layer_over_lying_on_it_eV": {"r²SCAN+rVV10": 0.63, "PBEsol": 0.63, "rev-vdW-DF2": 0.58, "RPBE": 0.59}, "free_atom's_unpaired_electrons": {"r²SCAN+rVV10": 4.0, "PBEsol": 4.0, "rev-vdW-DF2": 3.5, "RPBE": 3.7}, "bulk_metal_cohesive_energy_eV": {"r²SCAN+rVV10": 4.87, "PBEsol": 5.82, "rev-vdW-DF2": 5.38, "RPBE": 4.81}, "in_r²SCAN+rVV10": {"surface_cell_ang": [[3.294, 0.0], [0.0, 3.294]], "bulk_metal": "hcp, with a = 2.928 Å and c = 4.625 Å", "principal_strains_of_the_layers_percent": {"against bcc (100) at the same volume per atom": [1.3, 1.3]}, "clean_slab": {"work_function_eV": 3.65}, "with 1 layer": {"neighbours_beneath_from_the_first_layer_up": ["4 Nb at 2.76 Å and 1 Nb at 3.11 Å, and straight above Nb at a depth of 3.11 Å"], "bader_charges_from_the_first_layer_up_e": [0.5], "Hirshfeld_moments_from_the_first_layer_up_muB": [0.0], "top_layer's_d_band_centre_within_-10_to_8_eV_of_the_Fermi_level_eV": 1.18, "work_function_eV": 3.41, "atoms_ang": ["Nb 0.000 0.000 2.000", "Nb 1.647 1.647 3.647", "Nb 0.000 0.000 5.244", "Nb 1.646 1.646 6.949", "Nb -0.002 -0.002 8.572", "Nb 1.645 1.645 10.223", "Nb -0.002 -0.002 11.882", "Nb 1.645 1.645 13.512", "Nb -0.002 -0.002 15.186", "Nb 1.644 1.644 16.807", "Ti 3.291 3.291 18.291"]}, "with 2 layers": {"neighbours_beneath_from_the_first_layer_up": ["4 Nb at 2.82 Å and 1 Nb at 3.20 Å, and straight above Nb at a depth of 3.20 Å", "4 Ti at 2.78 Å and 1 Nb at 3.11 Å, and straight above Nb at a depth of 3.11 Å"], "bader_charges_from_the_first_layer_up_e": [0.49, -0.08], "Hirshfeld_moments_from_the_first_layer_up_muB": [0.08, 0.37], "top_layer's_d_band_centre_within_-10_to_8_eV_of_the_Fermi_level_eV": 1.08, "work_function_eV": 3.4, "atoms_ang": ["Nb 0.000 0.000 2.000", "Nb 1.647 1.647 3.647", "Nb 0.000 0.000 5.246", "Nb 1.646 1.646 6.948", "Nb -0.001 -0.001 8.571", "Nb 1.646 1.646 10.224", "Nb -0.001 -0.001 11.875", "Nb 1.646 1.646 13.523", "Nb -0.001 -0.001 15.182", "Nb 1.646 1.646 16.795", "Ti 3.292 3.292 18.378", "Ti 4.939 4.939 19.905"]}, "with 3 layers": {"neighbours_beneath_from_the_first_layer_up": ["4 Nb at 2.84 Å and 1 Nb at 3.24 Å, and straight above Nb at a depth of 3.24 Å", "4 Ti at 2.81 Å and 1 Nb at 3.20 Å, and straight above Nb at a depth of 3.20 Å", "4 Ti at 2.77 Å and 1 Ti at 3.06 Å, and straight above Ti at a depth of 3.06 Å"], "Hirshfeld_moments_from_the_first_layer_up_muB": [0.72, 0.79, 0.44], "top_layer's_d_band_centre_within_-10_to_8_eV_of_the_Fermi_level_eV": 1.06, "work_function_eV": 3.4, "atoms_ang": ["Nb 0.000 0.000 2.000", "Nb 1.647 1.647 3.647", "Nb 0.000 0.000 5.246", "Nb 1.648 1.648 6.949", "Nb 0.003 0.003 8.576", "Nb 1.652 1.652 10.225", "Nb 0.007 0.007 11.878", "Nb 1.655 1.655 13.529", "Nb 0.009 0.009 15.180", "Nb 1.657 1.657 16.790", "Ti 3.304 3.304 18.415", "Ti 4.952 4.952 19.987", "Ti 6.598 6.598 21.480"]}, "with the buried layer": {"top_atoms_ang": ["Nb 1.642 1.642 13.514", "Nb 0.001 0.001 15.182", "Ti 1.648 1.648 16.786", "Nb 3.295 3.295 18.231"]}}, "run_times": ["r²SCAN+rVV10 relaxation of a bulk metal in the DFT code, 2 runs (1 to 2 atoms): 10 to 12 s each on 8 vCPUs (AMD EPYC).", "r²SCAN+rVV10 relaxation of a clean slab (10 atoms): 132 s on 16 vCPUs (AMD EPYC).", "r²SCAN+rVV10 relaxation of whole layers, with the search for lower states, in the DFT code, 4 runs (11 to 13 atoms): 285 to 1,021 s each on 8 vCPUs (AMD EPYC).", "r²SCAN+rVV10 relaxation of whole layers from a shifted start, with no symmetry, in the DFT code, 8 runs (11 to 13 atoms): 144 to 847 s each on 8 vCPUs (AMD EPYC).", "PBEsol relaxation of a bulk metal in the DFT code, 2 runs (1 to 2 atoms): 8 to 9 s each on 8 vCPUs (AMD EPYC).", "PBEsol relaxation of a clean slab (10 atoms): 10 s on 16 vCPUs (AMD EPYC).", "PBEsol relaxation of whole layers, with the search for lower states, in the DFT code, 4 runs (11 to 13 atoms): 131 to 193 s each on 8 vCPUs (AMD EPYC).", "PBEsol relaxation of whole layers from a shifted start, with no symmetry, in the DFT code, 4 runs (11 to 13 atoms): 75 to 305 s each on 8 vCPUs (AMD EPYC).", "rev-vdW-DF2 relaxation of a bulk metal in the DFT code, 2 runs (1 to 2 atoms): 9 s each on 8 vCPUs (AMD EPYC).", "rev-vdW-DF2 relaxation of a clean slab (10 atoms): 12 s on 16 vCPUs (AMD EPYC).", "rev-vdW-DF2 relaxation of whole layers, with the search for lower states, in the DFT code, 4 runs (11 to 13 atoms): 135 to 217 s each on 8 vCPUs (AMD EPYC).", "rev-vdW-DF2 relaxation of whole layers from a shifted start, with no symmetry, in the DFT code, 4 runs (11 to 13 atoms): 126 to 351 s each on 8 vCPUs (AMD EPYC).", "RPBE relaxation of a bulk metal in the DFT code, 2 runs (1 to 2 atoms): 8 to 9 s each on 8 vCPUs (AMD EPYC).", "RPBE relaxation of a clean slab (10 atoms): 11 s on 16 vCPUs (AMD EPYC).", "RPBE relaxation of whole layers, with the search for lower states, in the DFT code, 4 runs (11 to 13 atoms): 162 to 212 s each on 8 vCPUs (AMD EPYC, Intel Xeon).", "RPBE relaxation of whole layers from a shifted start, with no symmetry, in the DFT code, 4 runs (11 to 13 atoms): 85 to 290 s each on 8 vCPUs (AMD EPYC, Intel Xeon).", "r²SCAN+rVV10 single point of a clean slab, with the search for lower states, in the DFT code (10 atoms): 108 s on 16 vCPUs (AMD EPYC).", "r²SCAN+rVV10 states of a free atom in the DFT code (1 atoms): 146 s on 8 vCPUs (AMD EPYC).", "PBEsol single point of a clean slab, with the search for lower states, in the DFT code (10 atoms): 41 s on 16 vCPUs (AMD EPYC).", "PBEsol states of a free atom in the DFT code (1 atoms): 24 s on 8 vCPUs (AMD EPYC).", "rev-vdW-DF2 single point of a clean slab, with the search for lower states, in the DFT code (10 atoms): 47 s on 16 vCPUs (AMD EPYC).", "rev-vdW-DF2 states of a free atom in the DFT code (1 atoms): 72 s on 8 vCPUs (AMD EPYC).", "RPBE single point of a clean slab, with the search for lower states, in the DFT code (10 atoms): 49 s on 16 vCPUs (AMD EPYC).", "RPBE states of a free atom in the DFT code (1 atoms): 65 s on 8 vCPUs (AMD EPYC)."]}